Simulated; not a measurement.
{"formula": "TiVAt6", "space_group": "P-31m", "property": "band gap", "method": {"name": "HSE06, without phonons or spin–orbit coupling", "program": "dft", "known_error": "In our tests on 44 magnetic insulators of 3d metals, HSE06 missed the measured gap, mostly an edge of absorption, by 0.7 eV on average, and was usually too wide."}, "notes": ["Whether the gap is direct is judged in the zone of the magnetic cell, which is twice as large as the crystal's primitive cell and folds its bands.", "HSE06 can hold up moments and open a false gap in a compound that is really a metal, as many with one d electron or a mixed valence are.", "HSE06 with spin–orbit coupling isn't set up here for magnets.", "Spin–orbit coupling, which is left out, may change this gap.", "The remaining notes are on the crystal's structure and ground state.", "Nearly all the compounds of At from which the hull is built are copies of like elements' compounds, so a missing competing phase is likelier than usual.", "Spin–orbit coupling, left out unless a result names it, is strong in At. In our r²SCAN tests it raised four astatides' formation energies by 0.2 eV per At atom, lowered KAtF₄'s by as much, and narrowed the astatides' gaps by up to 0.9 eV.", "r²SCAN+rVV10 can choose the wrong magnetic order, or give one to a crystal that really has none."], "structure": {"cell": {"a": 7.26, "c": 6.689}, "sites": [["Ti", "1a", 0, 0, 0], ["V", "1b", 0, 0, 0.5], ["At", "6k", 0.3213, 0, 0.2473]], "relaxed_in": "r²SCAN+rVV10", "starting_structure": "a guess, made by putting other elements into another crystal's structure, with its cell estimated from like compounds, by learned potentials and a fit to DFT's volumes"}, "values": {"band_gap_eV": 1.2, "gap_type": "indirect", "least_direct_gap_eV": 1.32, "band_gap_with_spin_orbit_eV": null}, "ground_state": {"method": "r²SCAN+rVV10", "program": "dft", "energy_above_hull_meV_per_atom": 0, "band_gap_eV": 0.57, "band_gap_with_spin_orbit_eV": 0.0, "magnetic_order": "antiferromagnetic"}, "run_times": {"this_property": ["HSE06 single point with band energies (16 atoms, 18 k-points, bands at 4 k-points, spin-polarised): 2.6 min on 32 vCPUs (AMD EPYC)."]}}